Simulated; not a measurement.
{"formula": "CaNbF7", "space_group": "P2_1/m", "property": "Bader charges", "method": {"name": "r²SCAN, with Bader's analysis of the density", "program": "our DFT code", "known_error": "In our tests on over 100 crystals, our DFT code's and VASP's mean charges of an element differed by 0.01 e in the median, and by about 0.3 e at most, in perchlorates, where our DFT code's match a calculation with all the electrons."}, "notes": ["Sites are numbered by element in the order of the structure's list, and are given only where an element's atoms differ by 0.05 e or more.", "A Bader charge is not an oxidation state: in a salt it's usually smaller, and in an alloy it also counts how the atoms share the space.", "Our own script averages the atoms' charges, and gives any maximum of the density on a bond between two like atoms of a non-metal or metalloid to those atoms.", "The remaining notes are on the crystal's structure and ground state.", "The gap of a halide in r²SCAN is typically 25 to 35% too narrow, by our tests."], "values": {"mean_charges_e": {"Ca": 1.76, "Nb": 3.16, "F": -0.7}, "charges_of_unlike_sites_e": {"F1": -0.67, "F2": -0.72, "F3": -0.71, "F4": -0.74, "F5": -0.67}, "mean_basin_volumes_Å3": {"Ca": 11.8, "Nb": 8.4, "F": 12.6}}, "structure": {"cell": {"a": 4.757, "b": 7.016, "c": 6.522, "beta": 94.76}, "sites": [["Ca", "2e", 0.0265, 0.25, 0.3246], ["Nb", "2e", 0.4765, 0.25, 0.7818], ["F", "2e", 0.1747, 0.25, 0.9569], ["F", "2e", 0.5998, 0.25, 0.4988], ["F", "2e", 0.6704, 0.25, 0.0606], ["F", "4f", 0.1923, 0.0744, 0.6323], ["F", "4f", 0.3131, 0.5181, 0.2162]], "relaxed_in": "r²SCAN", "starting_structure": "a guess, made by putting other elements into another crystal's structure, and relaxing or resizing it with learned potentials"}, "ground_state": {"method": "r²SCAN", "program": "our DFT code", "energy_above_hull_meV_per_atom": 0, "magnetic_order": "none"}, "run_times": {"this_property": ["Our DFT code, r²SCAN single point with Bader charges (18 atoms, 200 k-points): 15 s on 16 vCPUs (AMD EPYC)."]}}